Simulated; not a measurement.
{"formula": "La8RhPd2", "space_group": "C2/m", "property": "magnetic ground state among collinear orders", "method": {"name": "r²SCAN", "program": "dft", "known_error": "On metals with no moment on V to Ni or in an f shell in our tests, it told rightly whether a magnet has a net moment or is an antiferromagnet in 4 of 7, gave moments to 7 of 18 that have no magnetic order, and made weak magnets' moments several times too large. Its competing phases and elements may have used any of our builds. Put on one zero, their energies agreed within 0.13 meV per atom in nine of ten, but about one magnetic run in fifty ended in another state."}, "notes": ["The moments are spins alone, and a site's is that within a sphere whose radius is about 0.4 of its atom's shortest bond.", "A label such as La2 counts that element's sites, in the structure's order.", "The polarisation is averaged over about 0.1 eV.", "r²SCAN can give a metal moments that are too large, or that the real one lacks, and can choose the wrong order."], "caution": "Some of these results are doubtful; see the notes after them.", "values": {"magnetic_order": "ferromagnetic", "kind_of_order_is_decided_in_this_method": false, "net_moment_μB_per_formula_unit": 0.65, "magnetisation_T": 0.021, "site_moments_μB": {"La2": 0.13, "La3": -0.1, "Rh": 0.04}, "spin_polarisation_at_fermi_level_percent": 1, "list_of_orders": [{"order": "parallel spins", "energy_meV_per_magnetic_atom": 0}, {"order": "weak moments", "energy_meV_per_magnetic_atom": 3.7}, {"order": "no moments", "energy_meV_per_magnetic_atom": 33}]}, "structure": {"cell": {"a": 19.169, "b": 4.015, "c": 9.339, "beta": 94.22}, "sites": [["La", "4i", 0.0946, 0, 0.5351], ["La", "4i", 0.1571, 0, 0.9799], ["La", "4i", 0.2786, 0, 0.6652], ["La", "4i", 0.4907, 0, 0.793], ["Rh", "2a", 0, 0, 0], ["Pd", "4i", 0.3313, 0, 0.2605]], "relaxed_in": "r²SCAN", "starting_structure": "a guess, made by putting other elements into a known structure and scaling its cell"}, "ground_state": {"method": "r²SCAN", "program": "dft", "energy_above_hull_meV_per_atom": 36}, "notes_on_the_results": {"notes": ["By their coarse meshes of k-points, the list's energies can be several meV off.", "The magnetic order is undecided, since the lowest states are too close to rank with confidence. One of them has a net moment of 1.5 μB per formula unit, and the values are for another.", "This is the lowest state found from 11 collinear starts. The list's distances and energies, per magnetic atom, are from rougher runs with fewer k-points, on the structure relaxed from parallel spins. With the two compared states relaxed and with the full k-points, the best other state, which has no moments, lies 25 meV per magnetic atom higher. The atoms that count as magnetic here are half of the La."]}}